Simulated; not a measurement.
{"material": "P6₃/mmc MnAs(10-11) on I4/mmm Bi₂O₂Se(101)", "family": "metals on semiconductors and insulators", "design": {"substrate": "Bi2O2Se", "film": "MnAs", "fit": 1}, "method": "One abrupt interface between two stoichiometric slabs in vacuum, at 0 K, with the film strained to the substrate. Indices are on the axes of each space group's standard setting. Each crystal was relaxed beforehand in r²SCAN+rVV10 in VASP. The learned potential PET-MAD ranked its faces and endings, and with D3 chose the arrangement, and but for magnetic metals and some other magnets set the film's thinning and inner displacements and each slab's far face, which DFT holds as they are. r²SCAN+rVV10 in our DFT code (PAW, 480 eV, dipole correction) relaxed up to 6 Å on each side of the interface, and the same atoms of each slab alone, for up to three pairs of endings. The values are those of the pair with the highest work of separation less the cost of its two cuts, which is the potential's less what the bare slabs gain in DFT. Band edges are those of the unstrained bulk crystals in HSE06, plus any spin–orbit shift, lined up by the atoms' potentials in each slab's middle, and followed to the interface along any field there. The spin–orbit shifts of Bi₂O₂Se are HSE06's own, on that build. They're how far the whole zone's edges move, against the mean potential, when the coupling is turned on.", "check_against_measurements": {"summary": "The barriers were compared with published measurements on 249 pairs, whatever face was measured and with a pair's two barriers related by its measured gap, and were 0.45 eV off for electrons and 0.53 for holes (root mean square), with the largest misses on wide gaps. Their differences between two substrates under one metal beat predicting none, though for electrons only narrowly without the gaps of over 5 eV, but those between two metals on one substrate didn't: they were 0.44 eV off against 0.38, though 70% of those measured at 0.2 eV or more had the right sign. The works were compared with those of 62 pairs, mostly from liquid drops on ceramics or glass and then raised by 28% (the median by which the solid metals' calculated surface energies exceed their liquids' measured surface tensions), and were 0.76 J/m² too high on average, most of all on nitrides, SiC and diamond, and their differences were worse than predicting none (1.04 against 0.54 J/m²). The dipole is unchecked. Where two metals' barriers were calculated to differ by 0.65 eV or more, the measured difference was typically a third of that, so a ranking of metals is the calculation's, and may not hold in real contacts. The 25 electron barriers that were calculated at 0.6 eV or less, with 1.5 eV or more for holes, were 0.5 eV too low on average. About a fifth of the library was added after this comparison: most of its magnets, ordered alloys and semimetals, every crystal of over 24 atoms, and those with Pr, Nd or a noble gas. Eleven electron barriers with those metals, seven of them Cr's, were then 0.77 eV off, or 0.43 without Cr on BN, which was 2.2 eV too low. Three more were stopped unfinished.", "properties": {"electron barrier": {"bar": "missed, with an error in a change of substrate of 0.63 eV, against a bar of 0.40 and 1.31 for predicting no change", "least_change_taken_as_resolved": "0.65 eV"}, "hole barrier": {"bar": "missed, with an error in a change of substrate of 0.80 eV, against a bar of 0.40 and 1.71 for predicting no change", "least_change_taken_as_resolved": "0.8 eV"}}, "failed": {"a barrier's change between two metals on one substrate": "an error of 0.44 eV, against a bar of 0.40 and 0.38 for predicting no change", "work of separation": "an error in a change of 1.04 J/m², against a bar of 0.45 and 0.54 for predicting no change"}}, "known_limit": "Against measurements of liquid metals on crystals with a gap, this method's works of separation did worse than predicting no change. They are those of ideal, clean faces, and can be many times the measured ones, above all on diamond, SiC and nitrides. Our DFT code often warns that a k-mesh, which is shifted off Γ, lacks the crystal's symmetry. For 107 bulk crystals with that warning, the HSE06 gaps were within 0.1 eV of VASP's. Its effect on the slabs is untested.", "warnings": ["r²SCAN often makes a magnetic metal's moments too large, as it may MnAs's.", "Nothing tests how far the two crystals would react in time, or whether this interface could be grown. Other faces, endings or oxygen contents can give very different values."], "caution": "Some of these results are doubtful; see the notes after them.", "substrate": {"formula": "Bi2O2Se", "space_group": "I4/mmm", "lattice_lengths_A": [3.884, 3.884, 12.224], "face": "(101)", "cells_in_the_ending": 1, "outer_planes_before_relaxing": "Bi, O at 0.4 Å, Se at 1.3 Å, O at 2.2 Å", "on_the_relaxed_bare_face": "each element's outermost atom lies at a depth of 0.0 Å for Bi, 0.2 Å for O and 1.1 Å for Se", "hse06_gap_eV": 0.86, "r2scan_rvv10_gap_without_spin_orbit_coupling_eV": 0.85, "spin_orbit_coupling_included": true, "bare_ionisation_energy_eV": 4.84, "bare_electron_affinity_eV": 3.98}, "film": {"formula": "MnAs", "space_group": "P6_3/mmc", "lattice_lengths_A": [3.736, 3.736, 5.686], "face": "(10-11)", "cells_in_the_ending": 1, "outer_planes_before_relaxing": "Mn, MnAs at 1.3 Å, As at 1.6 Å, Mn at 2.8 Å", "on_the_relaxed_bare_face": "each element's outermost atom lies at a depth of 0.0 Å for Mn and 0.8 Å for As", "note": "The lattice lengths are the unstrained crystal's, and the bare levels the strained film's.", "bare_work_function_eV": 3.56}, "fit": "1 cell of MnAs(10-11) on 1 of Bi₂O₂Se(101), with [1-210] along [010], in 24.9 Å² and 50 atoms; the film is strained by +4.0% and −2.0% in the plane and −1.1% along its normal", "values": {"electron_barrier_eV": null, "hole_barrier_eV": null, "work_of_separation_J_per_m2": 1.31, "shortest_distance_across_A": 1.97, "interface_dipole_eV": null}, "standard_errors": {"electron_barrier_eV": null, "hole_barrier_eV": null, "interface_dipole_eV": null}, "definitions": {"electron_barrier_eV": "The substrate's conduction edge less the Fermi level.", "hole_barrier_eV": "The Fermi level less the substrate's valence edge.", "work_of_separation_J_per_m2": "The energy to part the interface into two relaxed slabs, with the film still strained.", "shortest_distance_across_A": "The shortest distance between an atom of the substrate and one of the film.", "interface_dipole_eV": "How far joining raises the film's levels against the substrate's, from where a common vacuum level puts them.", "standard_errors": "Rough allowances for tied endings, a field in a slab, charge in r²SCAN's bands or a semimetal's gap on the k-mesh. They aren't statistical, and leave out the method's own error."}, "search": ["the learned potential PET-MAD, with D3's dispersion, relaxed 32 placings of 2 pairs of endings, and has a work of separation of 2.92 J/m² for this one", "Bi₂O₂Se ends, before relaxing and in one cell of its face, in Bi, O at 0.4 Å, Se at 1.3 Å, O at 2.2 Å", "MnAs ends, before relaxing and in one cell of its face, in Mn, MnAs at 1.3 Å, As at 1.6 Å, Mn at 2.8 Å", "the potential has no spin, and was given V in place of Mn", "in the search, magnetic MnAs kept its bulk's structure throughout"], "other_endings": [], "bonding": "shortest distance across 1.97 Å (Mn–O, the film's atom first); contacts within 1.17 times their covalent radii and 0.7 Å of both atoms' shortest: Mn–O 4.0 per nm² at 1.97 Å", "magnetism": ["bulk MnAs is ferromagnetic, with 3.8 µB on Mn and 3.6 µB for each formula unit, which came lowest from 6 collinear starts in VASP's r²SCAN before it was relaxed, by 61 meV for each magnetic atom; longer and non-collinear orders weren't tried, and the real crystal's may differ", "in our DFT code's spheres, which differ from VASP's, its magnetic atoms nearest the interface have 3.6 µB on Mn, against 4.0 µB on Mn at the bare face; inside the slab they have 3.6 to 3.7 µB on Mn", "with spins started as in the bulk, the joined cell has 36.8 µB, and its parts 36.9"], "moments_of_the_structures_atoms_bohr_magnetons": [-0.0, -0.0, -0.0, -0.0, -0.0, -0.0, -0.0, -0.0, -0.0, -0.0, -0.0, 0.0, -0.0, -0.0, -0.0, -0.0, 0.0, 0.0, 0.0, 0.0, -0.0, 0.0, 0.0, 0.0, 0.0, 0.0, 0.01, 0.01, 0.06, 0.01, -0.31, 3.86, -0.28, 3.63, -0.21, 3.65, -0.17, 3.68, -0.16, 3.69, -0.17, 3.6, -0.17, 3.72, -0.17, 3.71, -0.13, 3.69, -0.12, 3.61], "structure": {"cell_A": [[3.884, 0.0, 0.0], [-1.942, 6.413, 0.0], [0.0, 0.0, 50.4]], "symbols": "Bi O Se O Bi Bi O Se O Bi Bi O Se O Bi Bi O Se O Bi Bi O Se O Bi Bi O Se O Bi As Mn As Mn As Mn As Mn As Mn As Mn As Mn As Mn As Mn As Mn", "substrate_atoms": 30, "positions_from_the_learned_potential_A": [[-0.02, 1.36, 7.65], [1.94, 2.59, 7.82], [0.01, 5.84, 8.75], [-0.0, 2.23, 9.63], [1.94, 3.43, 9.84], [-0.0, 0.46, 11.22], [1.94, 1.75, 11.51], [-0.0, 4.71, 12.43], [-0.0, 1.2, 13.35], [1.94, 2.41, 13.74], [1.94, 5.83, 14.82], [1.94, 0.62, 15.21], [0.0, 3.53, 16.13], [-0.0, 0.03, 17.06], [1.94, 1.23, 17.44], [1.94, 4.65, 18.53], [0.0, 5.85, 18.91], [-0.0, 2.35, 19.83], [1.94, 5.27, 20.76], [1.94, 0.05, 21.14], [1.94, 3.48, 22.23], [0.0, 4.68, 22.61], [-0.0, 1.23, 23.55], [1.95, 4.15, 24.43], [0.0, 5.31, 24.82], [1.95, 2.48, 25.97], [0.0, 3.59, 26.23], [0.0, 0.08, 27.12], [1.94, 2.67, 28.38], [0.0, 5.47, 28.84], [1.95, 1.98, 42.75], [0.0, 0.25, 42.52], [0.0, 4.93, 42.29], [0.0, 2.67, 41.13], [0.0, 0.42, 39.97], [0.0, 5.1, 39.74], [1.95, 3.36, 39.51], [1.95, 1.1, 38.35], [0.0, 5.26, 37.19], [1.95, 3.53, 36.96], [0.0, 1.79, 36.73], [1.95, 5.95, 35.57], [1.95, 3.69, 34.41], [0.0, 1.96, 34.18], [1.95, 0.22, 33.94], [0.0, 4.38, 32.79], [0.0, 2.12, 31.63], [1.95, 0.39, 31.4], [1.95, 5.07, 31.16], [1.95, 2.81, 30.0]], "relaxed_positions_A": [[-0.02, 1.36, 7.65], [1.94, 2.59, 7.82], [0.01, 5.84, 8.75], [-0.0, 2.23, 9.63], [1.94, 3.43, 9.84], [-0.0, 0.46, 11.22], [1.94, 1.75, 11.51], [0.0, 4.71, 12.43], [0.0, 1.2, 13.35], [1.94, 2.41, 13.74], [1.94, 5.83, 14.82], [1.94, 0.62, 15.21], [0.0, 3.53, 16.13], [0.0, 0.03, 17.06], [1.94, 1.23, 17.44], [1.94, 4.65, 18.53], [0.0, 5.85, 18.91], [0.0, 2.35, 19.83], [1.94, 5.27, 20.76], [1.94, 0.05, 21.14], [1.94, 3.48, 22.23], [0.0, 4.68, 22.61], [0.0, 1.18, 23.51], [1.94, 4.15, 24.46], [0.0, 5.41, 24.74], [1.94, 2.51, 26.1], [0.0, 3.67, 26.34], [-0.0, 0.09, 27.28], [1.94, 3.19, 28.21], [0.01, 4.7, 28.41], [1.93, 1.61, 42.71], [-0.01, -0.12, 42.48], [-0.01, 4.56, 42.25], [-0.01, 2.3, 41.09], [-0.01, 0.04, 39.93], [-0.01, 4.72, 39.7], [1.93, 2.99, 39.47], [1.93, 0.73, 38.31], [-0.01, 4.89, 37.15], [1.93, 3.15, 36.92], [-0.01, 1.42, 36.68], [1.93, 5.58, 35.53], [1.93, 3.31, 34.35], [-0.01, 1.59, 34.11], [1.94, -0.15, 34.01], [-0.01, 4.01, 32.75], [0.0, 1.71, 31.48], [1.95, 0.03, 31.52], [1.94, 4.83, 31.14], [1.95, 2.52, 30.06]], "largest_force_eV_per_A": 0.044}, "notes_on_the_results": {"warnings": ["The Fermi level has reached r²SCAN's own conduction band, whose carriers hold it back, so the barriers are less sure. The edges are read just behind the relaxed atoms.", "The comparison with measurements had no search of the whole zone, and took every spin–orbit shift from r²SCAN, so it doesn't test how the edges of Bi₂O₂Se are found here."], "why_null": "Values of electron_barrier_eV, hole_barrier_eV and interface_dipole_eV that aren't known to be sound are left out."}, "run_times": ["structure search with the learned potential PET-MAD and D3 (50 atoms): 396 s on 16 vCPUs (AMD EPYC).", "r²SCAN+rVV10 potentials and edges of a bulk crystal in our DFT code (5 atoms): 5 s on 16 vCPUs (AMD EPYC).", "HSE06 band edges of a bulk crystal in our DFT code (5 atoms): 6 s on 16 vCPUs (AMD EPYC).", "r²SCAN+rVV10 relaxation of a slab in our DFT code, 4 runs (20 to 50 atoms): 30 to 817 s each on 16 vCPUs (AMD EPYC).", "r²SCAN+rVV10 single point of a slab in our DFT code, 3 runs (20 to 50 atoms): 71 to 330 s each on 16 vCPUs (AMD EPYC).", "HSE06 band edges of Bi₂O₂Se, at listed points and over the zone, in our DFT code (5 atoms): 14 s on 16 vCPUs (AMD EPYC).", "HSE06 band edges of Bi₂O₂Se over the zone, without and with spin–orbit coupling, each started from r²SCAN, in our DFT code (5 atoms): 34 s on 16 vCPUs (Intel Xeon)."]}